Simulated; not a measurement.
{"series": "Thermal ALD on Ir(211) with B2H6", "what_changes": "the metal's precursor", "about": "These values are gathered from the members' own records, and the series may have further members that aren't given here. A pair of members is compared in the methods that have both. The methods disagree on it if two put it in opposite orders, each by more than any stated margin, and it's otherwise too close to tell if one is within that margin. Signs are counted likewise. A percentage is null where the mean size is within the margin. Agreement between methods doesn't show that they're right.", "quantities": [{"quantity": "the lowest temperature at which one dose of the precursor by itself leaves a C atom a nm² in broken ligands, in K", "methods_and_checks": ["Our own mean-field simulations of thermal ALD on one face of the film, every 25 °C from 50 to 650 °C, with rate constants from plane-wave DFT: rev-vdW-DF2's structures and vibrations, and each functional's single points. Doses are 10 Pa of the precursor for 2 s and 100 Pa of each co-reactant for 10 s. optB88-vdW is close kin to rev-vdW-DF2, and RPBE has no dispersion, which can give a molecule a false barrier to landing. The model has only the film's own surface and buries free carbon only where a quantity says so, so it can miss the decomposition that ends a real window. It assumes that by-products never return, so that an uphill cycle can run, that a dose of Si or B limits itself, and that just one layer of a compound film can react in a cycle, and mixes freely. It also assumes that H and a co-reactant's own species don't crowd the precursor's, though in DFT's layers they do. Many windows rest on that, so a note gives rev-vdW-DF2's value with shared crowding where it differs. Each cycle has its own list of steps, whose choice can change a carbon-bearing precursor's growth hundreds of times, and decide whether there is any. A full layer can jam, since a step's products need their whole size in it, which can give a false lack of growth. Growth can be very sensitive to those sizes: making one residue 7% smaller cut one cycle's a hundredfold, and giving fragments that differ only in H their own sizes, in place of one, moved some onsets by over 200 K, in several functionals alike. Growth counts as the film's where it's near its composition, the precursor doesn't go on depositing with its residues, and no one foreign solid stays favoured, with over one atom a nm² of its foreign elements on the face, through all the doses (in unlimited growth, the precursor's) of the last cycle, or of most of the last ones where they swing. One usually is after some dose, so a real film may be impure. Growth doesn't count as self-limited where a longer dose of the precursor, or of a co-reactant with Al or Zn, was found to raise the deposit steeply, to several layers. All four functionals put every checked deposition from a halide, a carbonyl or RuO4 too far uphill, by about half of its enthalpy's mean size, so a lack of growth, or etching, may be false even where they agree. This model missed our pass mark against published processes (70% of each outcome right, and temperatures within 50 K, better than guessing their median and 75% in order). So did an earlier version, whose cases guided its changes. It ran at its own doses, on flat faces, and is fitted to no case, but wasn't built blind to any. Growth counted, self-limited or not, at any temperature that the paper tried, unless one foreign solid stayed favoured. The figures are rev-vdW-DF2's. Its new cases are too few for a pass. Of 6 processes that grew the metal, it grew it in 3, but all of those are just old cases with one more dose. In 6 that grew an oxide or a nitride, it grew no metal, but nothing else either. For 7 precursors, its temperatures of decomposition were a mean 219 K from the published ones (42% of the absolute temperature; +162 K with its sign), or 120 K (23%; +40 K) if their carbon can become graphite, against 85 K for guessing their median. Many of the published ones are only upper bounds, and one is disputed. On the old cases, which are no test of the changes, it grew the metal in 19 of the 24 that did (RPBE in 4, and rev-vdW-DF2 in 2 if every adsorbate crowds every other), and wrongly in 3 of the 11 that didn't. It was off by 78 K (16%; +58 K) in 18 lowest reported temperatures of growth, against 47 K for guessing, and by 267 K (50%; +255 K) in 8 of decomposition, or 126 K (24%; +37 K) with graphite, against 86 K. Temperatures outside 50 to 650 °C count as those ends, and without graphite 9 of the 15 precursors didn't decompose below 650 °C. Most of the processes that grew the metal burn the ligands of Ru, Rh or Ir, and none confirms the model's growth from a chloride, or of a silicide or an aluminide. The model also missed our pass mark on published processes for Co, Cu, Ni, Pt, W and four nitrides, with no silicide or aluminide among them. They were listed beforehand, but the model was then changed after runs on closely related cycles, and a few weren't calculated. In rev-vdW-DF2 it grew the metal in 13 of 15 that did (7 if every adsorbate crowds every other, and 4 in RPBE), though two of those were only a Cu precursor's own decomposition. The count stayed at 13 until more of nitrogen's steps were added, which made it 14, but that came after these results had been seen, so the gain is no test. It grew the metal in just 2 of 12 more that had been set aside as poorer tests. It grew a conducting nitride in 2 of 10 that did, and only from 450 °C. Of 28 that gave an oxide, another nitride or nothing, it wrongly grew the conductor in 11 (4 with that crowding), and nothing in 14. With O₂ or O₃ as the only co-reactant, all 12 processes of Co, Cu, Ni and W really gave oxides, but it gave the metal in 7. It was off by a mean 122 K (23% of the absolute temperature; +89 K with its sign) in 11 lowest reported temperatures of growth, most of all on the nitrides, against 79 K for guessing their median. In 11 temperatures of decomposition, many only bounds and none on Cu or Ni, it was off by 264 K (51%; +264 K), or 135 K (26%; +84 K) with graphite, against 66 K. Those figures count as 650 °C the 2 that didn't grow below that, and the 7 that didn't decompose (1 with graphite)."], "members": [{"member": "Ir(C2H4)2(acac)", "note": "Perhaps lower in rev-vdW-DF2, r²SCAN+rVV10, optB88-vdW and RPBE. In the model all sites are alike, and each fragment and top has the best place that was found, so on this face every site can act as the step's edge, and the terraces have no paths of their own. The precursor's carbon has no sink in the model's main runs, so any that stays shuts the face, and limits the growth by assumption. A lack of deposition by the precursor alone, or a window's upper end, is therefore no sign that it's stable. In the other limit, if its carbon can also become graphite with no barrier, which may be too easy, the precursor alone first goes on depositing at 200 °C in rev-vdW-DF2. Only bare C atoms and chains become graphite, so any other fragments can jam the face, and delay that by over 100 K.", "rev-vdW-DF2": 323.0, "r²SCAN+rVV10": 323.0, "optB88-vdW": 323.0, "RPBE": 323.0}, {"member": "Ir(acac)(CO)2", "note": "Perhaps lower in rev-vdW-DF2, r²SCAN+rVV10, optB88-vdW and RPBE. In the model all sites are alike, and each fragment and top has the best place that was found, so on this face every site can act as the step's edge, and the terraces have no paths of their own. As the precursor lands, a ligand already lets go of much of its hold on the metal, so its binding includes that, and its first barriers aren't those of the whole molecule. Whether a search finds such a form is partly chance, and can make similar precursors' binding differ by over 2 eV. The precursor's carbon has no sink in the model's main runs, so any that stays shuts the face, and limits the growth by assumption. A lack of deposition by the precursor alone, or a window's upper end, is therefore no sign that it's stable. In the other limit, if its carbon can also become graphite with no barrier, which may be too easy, the precursor alone first goes on depositing at 200 °C in rev-vdW-DF2. Only bare C atoms and chains become graphite, so any other fragments can jam the face, and delay that by over 100 K.", "rev-vdW-DF2": 323.0, "r²SCAN+rVV10": 323.0, "optB88-vdW": 323.0, "RPBE": 323.0}, {"member": "Ir(acac)3", "note": "None up to 923 K in RPBE. Perhaps lower in rev-vdW-DF2, r²SCAN+rVV10 and optB88-vdW. In the model all sites are alike, and each fragment and top has the best place that was found, so on this face every site can act as the step's edge, and the terraces have no paths of their own. The precursor's carbon has no sink in the model's main runs, so any that stays shuts the face, and limits the growth by assumption. A lack of deposition by the precursor alone, or a window's upper end, is therefore no sign that it's stable. In the other limit, if its carbon can also become graphite with no barrier, which may be too easy, the precursor alone first goes on depositing at 250 °C in rev-vdW-DF2. Only bare C atoms and chains become graphite, so any other fragments can jam the face, and delay that by over 100 K.", "rev-vdW-DF2": 323.0, "r²SCAN+rVV10": 323.0, "optB88-vdW": 323.0}, {"member": "Ir(hfac)(CO)2", "note": "Perhaps lower in rev-vdW-DF2, r²SCAN+rVV10, optB88-vdW and RPBE. In the model all sites are alike, and each fragment and top has the best place that was found, so on this face every site can act as the step's edge, and the terraces have no paths of their own. As the precursor lands, a ligand already lets go of much of its hold on the metal, so its binding includes that, and its first barriers aren't those of the whole molecule. Whether a search finds such a form is partly chance, and can make similar precursors' binding differ by over 2 eV. The precursor's carbon has no sink in the model's main runs, so any that stays shuts the face, and limits the growth by assumption. A lack of deposition by the precursor alone, or a window's upper end, is therefore no sign that it's stable. In the other limit, if its carbon can also become graphite with no barrier, which may be too easy, the precursor alone still stops up to 650 °C in rev-vdW-DF2. Other residues, or fragments that don't reach bare C, can still shut the face, so that is no sign of stability either.", "rev-vdW-DF2": 323.0, "r²SCAN+rVV10": 323.0, "optB88-vdW": 323.0, "RPBE": 323.0}], "agreement": {"margin": 25.0, "all methods but RPBE": {"on_each_member's_sign": {"agree": 4, "disagree": 0}, "on_each_pair's_order": {"agree": 0, "disagree": 0, "too_close_to_tell": 6}}, "all methods": {"on_each_member's_sign": {"agree": 4, "disagree": 0}, "on_each_pair's_order": {"agree": 0, "disagree": 0, "too_close_to_tell": 6}}, "r²SCAN+rVV10 against rev-vdW-DF2": {"on_each_member's_sign": {"agree": 4, "disagree": 0}, "on_each_pair's_order": {"agree": 0, "disagree": 0, "too_close_to_tell": 6}, "mean_difference": 0.0, "mean_absolute_difference_as_percent_of_the_mean_size": 0.0, "mean_absolute_difference_in_changes_between_members_as_percent_of_their_mean_size": null}, "optB88-vdW against rev-vdW-DF2": {"on_each_member's_sign": {"agree": 4, "disagree": 0}, "on_each_pair's_order": {"agree": 0, "disagree": 0, "too_close_to_tell": 6}, "mean_difference": 0.0, "mean_absolute_difference_as_percent_of_the_mean_size": 0.0, "mean_absolute_difference_in_changes_between_members_as_percent_of_their_mean_size": null}, "RPBE against rev-vdW-DF2": {"on_each_member's_sign": {"agree": 3, "disagree": 0}, "on_each_pair's_order": {"agree": 0, "disagree": 0, "too_close_to_tell": 3}, "mean_difference": 0.0, "mean_absolute_difference_as_percent_of_the_mean_size": 0.0, "mean_absolute_difference_in_changes_between_members_as_percent_of_their_mean_size": null}}}, {"quantity": "the lowest temperature at which the precursor by itself goes on depositing if its carbon can also become graphite with no barrier, in K", "methods_and_checks": ["Our own mean-field simulations of thermal ALD on one face of the film, every 25 °C from 50 to 650 °C, with rate constants from plane-wave DFT: rev-vdW-DF2's structures and vibrations, and each functional's single points. Doses are 10 Pa of the precursor for 2 s and 100 Pa of each co-reactant for 10 s. optB88-vdW is close kin to rev-vdW-DF2, and RPBE has no dispersion, which can give a molecule a false barrier to landing. The model has only the film's own surface and buries free carbon only where a quantity says so, so it can miss the decomposition that ends a real window. It assumes that by-products never return, so that an uphill cycle can run, that a dose of Si or B limits itself, and that just one layer of a compound film can react in a cycle, and mixes freely. It also assumes that H and a co-reactant's own species don't crowd the precursor's, though in DFT's layers they do. Many windows rest on that, so a note gives rev-vdW-DF2's value with shared crowding where it differs. Each cycle has its own list of steps, whose choice can change a carbon-bearing precursor's growth hundreds of times, and decide whether there is any. A full layer can jam, since a step's products need their whole size in it, which can give a false lack of growth. Growth can be very sensitive to those sizes: making one residue 7% smaller cut one cycle's a hundredfold, and giving fragments that differ only in H their own sizes, in place of one, moved some onsets by over 200 K, in several functionals alike. Growth counts as the film's where it's near its composition, the precursor doesn't go on depositing with its residues, and no one foreign solid stays favoured, with over one atom a nm² of its foreign elements on the face, through all the doses (in unlimited growth, the precursor's) of the last cycle, or of most of the last ones where they swing. One usually is after some dose, so a real film may be impure. Growth doesn't count as self-limited where a longer dose of the precursor, or of a co-reactant with Al or Zn, was found to raise the deposit steeply, to several layers. All four functionals put every checked deposition from a halide, a carbonyl or RuO4 too far uphill, by about half of its enthalpy's mean size, so a lack of growth, or etching, may be false even where they agree. This model missed our pass mark against published processes (70% of each outcome right, and temperatures within 50 K, better than guessing their median and 75% in order). So did an earlier version, whose cases guided its changes. It ran at its own doses, on flat faces, and is fitted to no case, but wasn't built blind to any. Growth counted, self-limited or not, at any temperature that the paper tried, unless one foreign solid stayed favoured. The figures are rev-vdW-DF2's. Its new cases are too few for a pass. Of 6 processes that grew the metal, it grew it in 3, but all of those are just old cases with one more dose. In 6 that grew an oxide or a nitride, it grew no metal, but nothing else either. For 7 precursors, its temperatures of decomposition were a mean 219 K from the published ones (42% of the absolute temperature; +162 K with its sign), or 120 K (23%; +40 K) if their carbon can become graphite, against 85 K for guessing their median. Many of the published ones are only upper bounds, and one is disputed. On the old cases, which are no test of the changes, it grew the metal in 19 of the 24 that did (RPBE in 4, and rev-vdW-DF2 in 2 if every adsorbate crowds every other), and wrongly in 3 of the 11 that didn't. It was off by 78 K (16%; +58 K) in 18 lowest reported temperatures of growth, against 47 K for guessing, and by 267 K (50%; +255 K) in 8 of decomposition, or 126 K (24%; +37 K) with graphite, against 86 K. Temperatures outside 50 to 650 °C count as those ends, and without graphite 9 of the 15 precursors didn't decompose below 650 °C. Most of the processes that grew the metal burn the ligands of Ru, Rh or Ir, and none confirms the model's growth from a chloride, or of a silicide or an aluminide. The model also missed our pass mark on published processes for Co, Cu, Ni, Pt, W and four nitrides, with no silicide or aluminide among them. They were listed beforehand, but the model was then changed after runs on closely related cycles, and a few weren't calculated. In rev-vdW-DF2 it grew the metal in 13 of 15 that did (7 if every adsorbate crowds every other, and 4 in RPBE), though two of those were only a Cu precursor's own decomposition. The count stayed at 13 until more of nitrogen's steps were added, which made it 14, but that came after these results had been seen, so the gain is no test. It grew the metal in just 2 of 12 more that had been set aside as poorer tests. It grew a conducting nitride in 2 of 10 that did, and only from 450 °C. Of 28 that gave an oxide, another nitride or nothing, it wrongly grew the conductor in 11 (4 with that crowding), and nothing in 14. With O₂ or O₃ as the only co-reactant, all 12 processes of Co, Cu, Ni and W really gave oxides, but it gave the metal in 7. It was off by a mean 122 K (23% of the absolute temperature; +89 K with its sign) in 11 lowest reported temperatures of growth, most of all on the nitrides, against 79 K for guessing their median. In 11 temperatures of decomposition, many only bounds and none on Cu or Ni, it was off by 264 K (51%; +264 K), or 135 K (26%; +84 K) with graphite, against 66 K. Those figures count as 650 °C the 2 that didn't grow below that, and the 7 that didn't decompose (1 with graphite)."], "members": [{"member": "Ir(C2H4)2(acac)", "note": "In the model all sites are alike, and each fragment and top has the best place that was found, so on this face every site can act as the step's edge, and the terraces have no paths of their own. The precursor's carbon has no sink in the model's main runs, so any that stays shuts the face, and limits the growth by assumption. A lack of deposition by the precursor alone, or a window's upper end, is therefore no sign that it's stable. In the other limit, if its carbon can also become graphite with no barrier, which may be too easy, the precursor alone first goes on depositing at 200 °C in rev-vdW-DF2. Only bare C atoms and chains become graphite, so any other fragments can jam the face, and delay that by over 100 K.", "rev-vdW-DF2": 473.0, "r²SCAN+rVV10": 498.0, "optB88-vdW": 498.0, "RPBE": 573.0}, {"member": "Ir(acac)(CO)2", "note": "In the model all sites are alike, and each fragment and top has the best place that was found, so on this face every site can act as the step's edge, and the terraces have no paths of their own. As the precursor lands, a ligand already lets go of much of its hold on the metal, so its binding includes that, and its first barriers aren't those of the whole molecule. Whether a search finds such a form is partly chance, and can make similar precursors' binding differ by over 2 eV. The precursor's carbon has no sink in the model's main runs, so any that stays shuts the face, and limits the growth by assumption. A lack of deposition by the precursor alone, or a window's upper end, is therefore no sign that it's stable. In the other limit, if its carbon can also become graphite with no barrier, which may be too easy, the precursor alone first goes on depositing at 200 °C in rev-vdW-DF2. Only bare C atoms and chains become graphite, so any other fragments can jam the face, and delay that by over 100 K.", "rev-vdW-DF2": 473.0, "r²SCAN+rVV10": 498.0, "optB88-vdW": 498.0, "RPBE": 448.0}, {"member": "Ir(acac)3", "note": "No temperature can be given in RPBE. In the model all sites are alike, and each fragment and top has the best place that was found, so on this face every site can act as the step's edge, and the terraces have no paths of their own. The precursor's carbon has no sink in the model's main runs, so any that stays shuts the face, and limits the growth by assumption. A lack of deposition by the precursor alone, or a window's upper end, is therefore no sign that it's stable. In the other limit, if its carbon can also become graphite with no barrier, which may be too easy, the precursor alone first goes on depositing at 250 °C in rev-vdW-DF2. Only bare C atoms and chains become graphite, so any other fragments can jam the face, and delay that by over 100 K.", "rev-vdW-DF2": 523.0, "r²SCAN+rVV10": 548.0, "optB88-vdW": 498.0}, {"member": "Ir(hfac)(CO)2", "note": "No temperature can be given in rev-vdW-DF2, optB88-vdW and RPBE. In the model all sites are alike, and each fragment and top has the best place that was found, so on this face every site can act as the step's edge, and the terraces have no paths of their own. As the precursor lands, a ligand already lets go of much of its hold on the metal, so its binding includes that, and its first barriers aren't those of the whole molecule. Whether a search finds such a form is partly chance, and can make similar precursors' binding differ by over 2 eV. The precursor's carbon has no sink in the model's main runs, so any that stays shuts the face, and limits the growth by assumption. A lack of deposition by the precursor alone, or a window's upper end, is therefore no sign that it's stable. In the other limit, if its carbon can also become graphite with no barrier, which may be too easy, the precursor alone still stops up to 650 °C in rev-vdW-DF2. Other residues, or fragments that don't reach bare C, can still shut the face, so that is no sign of stability either.", "r²SCAN+rVV10": 923.0}], "agreement": {"margin": 25.0, "all methods but RPBE": {"on_each_member's_sign": {"agree": 3, "disagree": 0}, "on_each_pair's_order": {"agree": 0, "disagree": 0, "too_close_to_tell": 3}}, "all methods": {"on_each_member's_sign": {"agree": 3, "disagree": 0}, "on_each_pair's_order": {"agree": 0, "disagree": 0, "too_close_to_tell": 3}}, "rev-vdW-DF2 against r²SCAN+rVV10": {"on_each_member's_sign": {"agree": 3, "disagree": 0}, "on_each_pair's_order": {"agree": 2, "disagree": 0, "too_close_to_tell": 1}, "mean_difference": -25.0, "mean_absolute_difference_as_percent_of_the_mean_size": 4.9, "mean_absolute_difference_in_changes_between_members_as_percent_of_their_mean_size": 0.0}, "optB88-vdW against r²SCAN+rVV10": {"on_each_member's_sign": {"agree": 3, "disagree": 0}, "on_each_pair's_order": {"agree": 0, "disagree": 0, "too_close_to_tell": 3}, "mean_difference": -16.7, "mean_absolute_difference_as_percent_of_the_mean_size": 3.2, "mean_absolute_difference_in_changes_between_members_as_percent_of_their_mean_size": 100.0}, "RPBE against r²SCAN+rVV10": {"on_each_member's_sign": {"agree": 2, "disagree": 0}, "on_each_pair's_order": {"agree": 0, "disagree": 0, "too_close_to_tell": 1}, "mean_difference": 12.5, "mean_absolute_difference_as_percent_of_the_mean_size": 12.6, "mean_absolute_difference_in_changes_between_members_as_percent_of_their_mean_size": null}}}, {"quantity": "the width of the film's window of self-limited growth up to 400 °C, in K (25 for each temperature in it)", "methods_and_checks": ["Our own mean-field simulations of thermal ALD on one face of the film, every 25 °C from 50 to 650 °C, with rate constants from plane-wave DFT: rev-vdW-DF2's structures and vibrations, and each functional's single points. Doses are 10 Pa of the precursor for 2 s and 100 Pa of each co-reactant for 10 s. optB88-vdW is close kin to rev-vdW-DF2, and RPBE has no dispersion, which can give a molecule a false barrier to landing. The model has only the film's own surface and buries free carbon only where a quantity says so, so it can miss the decomposition that ends a real window. It assumes that by-products never return, so that an uphill cycle can run, that a dose of Si or B limits itself, and that just one layer of a compound film can react in a cycle, and mixes freely. It also assumes that H and a co-reactant's own species don't crowd the precursor's, though in DFT's layers they do. Many windows rest on that, so a note gives rev-vdW-DF2's value with shared crowding where it differs. Each cycle has its own list of steps, whose choice can change a carbon-bearing precursor's growth hundreds of times, and decide whether there is any. A full layer can jam, since a step's products need their whole size in it, which can give a false lack of growth. Growth can be very sensitive to those sizes: making one residue 7% smaller cut one cycle's a hundredfold, and giving fragments that differ only in H their own sizes, in place of one, moved some onsets by over 200 K, in several functionals alike. Growth counts as the film's where it's near its composition, the precursor doesn't go on depositing with its residues, and no one foreign solid stays favoured, with over one atom a nm² of its foreign elements on the face, through all the doses (in unlimited growth, the precursor's) of the last cycle, or of most of the last ones where they swing. One usually is after some dose, so a real film may be impure. Growth doesn't count as self-limited where a longer dose of the precursor, or of a co-reactant with Al or Zn, was found to raise the deposit steeply, to several layers. All four functionals put every checked deposition from a halide, a carbonyl or RuO4 too far uphill, by about half of its enthalpy's mean size, so a lack of growth, or etching, may be false even where they agree. This model missed our pass mark against published processes (70% of each outcome right, and temperatures within 50 K, better than guessing their median and 75% in order). So did an earlier version, whose cases guided its changes. It ran at its own doses, on flat faces, and is fitted to no case, but wasn't built blind to any. Growth counted, self-limited or not, at any temperature that the paper tried, unless one foreign solid stayed favoured. The figures are rev-vdW-DF2's. Its new cases are too few for a pass. Of 6 processes that grew the metal, it grew it in 3, but all of those are just old cases with one more dose. In 6 that grew an oxide or a nitride, it grew no metal, but nothing else either. For 7 precursors, its temperatures of decomposition were a mean 219 K from the published ones (42% of the absolute temperature; +162 K with its sign), or 120 K (23%; +40 K) if their carbon can become graphite, against 85 K for guessing their median. Many of the published ones are only upper bounds, and one is disputed. On the old cases, which are no test of the changes, it grew the metal in 19 of the 24 that did (RPBE in 4, and rev-vdW-DF2 in 2 if every adsorbate crowds every other), and wrongly in 3 of the 11 that didn't. It was off by 78 K (16%; +58 K) in 18 lowest reported temperatures of growth, against 47 K for guessing, and by 267 K (50%; +255 K) in 8 of decomposition, or 126 K (24%; +37 K) with graphite, against 86 K. Temperatures outside 50 to 650 °C count as those ends, and without graphite 9 of the 15 precursors didn't decompose below 650 °C. Most of the processes that grew the metal burn the ligands of Ru, Rh or Ir, and none confirms the model's growth from a chloride, or of a silicide or an aluminide. The model also missed our pass mark on published processes for Co, Cu, Ni, Pt, W and four nitrides, with no silicide or aluminide among them. They were listed beforehand, but the model was then changed after runs on closely related cycles, and a few weren't calculated. In rev-vdW-DF2 it grew the metal in 13 of 15 that did (7 if every adsorbate crowds every other, and 4 in RPBE), though two of those were only a Cu precursor's own decomposition. The count stayed at 13 until more of nitrogen's steps were added, which made it 14, but that came after these results had been seen, so the gain is no test. It grew the metal in just 2 of 12 more that had been set aside as poorer tests. It grew a conducting nitride in 2 of 10 that did, and only from 450 °C. Of 28 that gave an oxide, another nitride or nothing, it wrongly grew the conductor in 11 (4 with that crowding), and nothing in 14. With O₂ or O₃ as the only co-reactant, all 12 processes of Co, Cu, Ni and W really gave oxides, but it gave the metal in 7. It was off by a mean 122 K (23% of the absolute temperature; +89 K with its sign) in 11 lowest reported temperatures of growth, most of all on the nitrides, against 79 K for guessing their median. In 11 temperatures of decomposition, many only bounds and none on Cu or Ni, it was off by 264 K (51%; +264 K), or 135 K (26%; +84 K) with graphite, against 66 K. Those figures count as 650 °C the 2 that didn't grow below that, and the 7 that didn't decompose (1 with graphite)."], "members": [{"member": "Ir(C2H4)2(acac)", "note": "In the model all sites are alike, and each fragment and top has the best place that was found, so on this face every site can act as the step's edge, and the terraces have no paths of their own. The precursor's carbon has no sink in the model's main runs, so any that stays shuts the face, and limits the growth by assumption. A lack of deposition by the precursor alone, or a window's upper end, is therefore no sign that it's stable. In the other limit, if its carbon can also become graphite with no barrier, which may be too easy, the precursor alone first goes on depositing at 200 °C in rev-vdW-DF2. Only bare C atoms and chains become graphite, so any other fragments can jam the face, and delay that by over 100 K. Near or below the simulated amounts of B*, DFT's layers rebuild the face or react, so their saturation is unsure, and a real face may go on reacting.", "rev-vdW-DF2": 0.0, "r²SCAN+rVV10": 0.0, "optB88-vdW": 0.0, "RPBE": 0.0}, {"member": "Ir(acac)(CO)2", "note": "In the model all sites are alike, and each fragment and top has the best place that was found, so on this face every site can act as the step's edge, and the terraces have no paths of their own. As the precursor lands, a ligand already lets go of much of its hold on the metal, so its binding includes that, and its first barriers aren't those of the whole molecule. Whether a search finds such a form is partly chance, and can make similar precursors' binding differ by over 2 eV. The precursor's carbon has no sink in the model's main runs, so any that stays shuts the face, and limits the growth by assumption. A lack of deposition by the precursor alone, or a window's upper end, is therefore no sign that it's stable. In the other limit, if its carbon can also become graphite with no barrier, which may be too easy, the precursor alone first goes on depositing at 200 °C in rev-vdW-DF2. Only bare C atoms and chains become graphite, so any other fragments can jam the face, and delay that by over 100 K. Near or below the simulated amounts of B*, DFT's layers rebuild the face or react, so their saturation is unsure, and a real face may go on reacting.", "rev-vdW-DF2": 0.0, "r²SCAN+rVV10": 0.0, "optB88-vdW": 0.0, "RPBE": 0.0}, {"member": "Ir(acac)3", "note": "In the model all sites are alike, and each fragment and top has the best place that was found, so on this face every site can act as the step's edge, and the terraces have no paths of their own. The precursor's carbon has no sink in the model's main runs, so any that stays shuts the face, and limits the growth by assumption. A lack of deposition by the precursor alone, or a window's upper end, is therefore no sign that it's stable. In the other limit, if its carbon can also become graphite with no barrier, which may be too easy, the precursor alone first goes on depositing at 250 °C in rev-vdW-DF2. Only bare C atoms and chains become graphite, so any other fragments can jam the face, and delay that by over 100 K. Near or below the simulated amounts of B*, DFT's layers rebuild the face or react, so their saturation is unsure, and a real face may go on reacting.", "rev-vdW-DF2": 0.0, "r²SCAN+rVV10": 0.0, "optB88-vdW": 0.0, "RPBE": 0.0}, {"member": "Ir(hfac)(CO)2", "note": "In the model all sites are alike, and each fragment and top has the best place that was found, so on this face every site can act as the step's edge, and the terraces have no paths of their own. As the precursor lands, a ligand already lets go of much of its hold on the metal, so its binding includes that, and its first barriers aren't those of the whole molecule. Whether a search finds such a form is partly chance, and can make similar precursors' binding differ by over 2 eV. The precursor's carbon has no sink in the model's main runs, so any that stays shuts the face, and limits the growth by assumption. A lack of deposition by the precursor alone, or a window's upper end, is therefore no sign that it's stable. In the other limit, if its carbon can also become graphite with no barrier, which may be too easy, the precursor alone still stops up to 650 °C in rev-vdW-DF2. Other residues, or fragments that don't reach bare C, can still shut the face, so that is no sign of stability either. Near or below the simulated amounts of B*, DFT's layers rebuild the face or react, so their saturation is unsure, and a real face may go on reacting.", "rev-vdW-DF2": 0.0, "r²SCAN+rVV10": 0.0, "optB88-vdW": 0.0, "RPBE": 0.0}, {"member": "IrF6", "note": "With shared crowding, 25 K. At 125 °C rev-vdW-DF2 favours solid B after B2H6, by 0.95 eV an atom. The model keeps such atoms on top, for another dose to remove, so a real film may be less pure, or that solid. In the model all sites are alike, and each fragment and top has the best place that was found, so on this face every site can act as the step's edge, and the terraces have no paths of their own. IrF4 leaves as fast as its vapour pressure in the model allows at 50 to 75 °C in r²SCAN+rVV10; 50 °C in optB88-vdW. That rate is an upper bound, and the pressure can be several powers of ten off, so any etching, onset or end of growth there is unsure. Near or below the simulated amounts of B*, DFT's layers rebuild the face or react, so their saturation is unsure, and a real face may go on reacting.", "rev-vdW-DF2": 150.0, "r²SCAN+rVV10": 350.0, "optB88-vdW": 175.0, "RPBE": 0.0}], "agreement": {"margin": 25.0, "all methods but RPBE": {"on_each_member's_sign": {"agree": 1, "disagree": 0, "too_close_to_tell": 4}, "on_each_pair's_order": {"agree": 4, "disagree": 0, "too_close_to_tell": 6}}, "all methods": {"on_each_member's_sign": {"agree": 0, "disagree": 0, "too_close_to_tell": 5}, "on_each_pair's_order": {"agree": 0, "disagree": 0, "too_close_to_tell": 10}}, "r²SCAN+rVV10 against rev-vdW-DF2": {"on_each_member's_sign": {"agree": 1, "disagree": 0, "too_close_to_tell": 4}, "on_each_pair's_order": {"agree": 4, "disagree": 0, "too_close_to_tell": 6}, "mean_difference": 40.0, "mean_absolute_difference_as_percent_of_the_mean_size": 133.3, "mean_absolute_difference_in_changes_between_members_as_percent_of_their_mean_size": 133.3}, "optB88-vdW against rev-vdW-DF2": {"on_each_member's_sign": {"agree": 1, "disagree": 0, "too_close_to_tell": 4}, "on_each_pair's_order": {"agree": 4, "disagree": 0, "too_close_to_tell": 6}, "mean_difference": 5.0, "mean_absolute_difference_as_percent_of_the_mean_size": 16.7, "mean_absolute_difference_in_changes_between_members_as_percent_of_their_mean_size": 16.7}, "RPBE against rev-vdW-DF2": {"on_each_member's_sign": {"agree": 0, "disagree": 0, "too_close_to_tell": 5}, "on_each_pair's_order": {"agree": 0, "disagree": 0, "too_close_to_tell": 10}, "mean_difference": -30.0, "mean_absolute_difference_as_percent_of_the_mean_size": 100.0, "mean_absolute_difference_in_changes_between_members_as_percent_of_their_mean_size": 100.0}}}]}